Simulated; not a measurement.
{"title": "Diffusion of Mg through WC, as an interstitial", "series": ["Guests in WC, between the sites", "Mg in conducting carbides, between the sites"], "method": "Plane-wave PAW DFT in our DFT code, in a neutral periodic cell of the ideal crystal, of fixed size, at 0 K, with no zero-point energy or spin–orbit coupling. The learned potential PET-OMat-S 1.0 proposed starting structures, and gives none of the values. r²SCAN relaxed them with quicker settings: a 2×2×2 k-mesh, a smearing of 0.2 eV, coarser grids, larger cores for a host's late metals, and plane waves that fade out around 390 eV. r²SCAN's energies are single points at those structures, on a 6×6×6 mesh (interpolated from a coarser one) with that cutoff at 390 eV and a search for lower electronic and magnetic states, and are extrapolated from a smearing of 0.1 eV to none. PBEsol, RPBE and optB86b-vdW gave single points on the coarse mesh, with spin only where r²SCAN has moments and with those structures stretched to each one's own lattice, and take r²SCAN's correction for the mesh.", "search": "The potential found 4 forms and tried 27 paths between them. r²SCAN then made 9 relaxations, screened the saddles that could matter by single points, and made 2 climbing-image elastic bands, from bent starts. No saddle's vibrations were calculated. The search lets the guest push out a host atom that stays near, but adds no other defect to the ideal crystal. This is diffusion through the perfect lattice, while in a real film grain boundaries are often much faster.", "definitions": "The migration barrier is the highest saddle of the lowest path found on which the guest can travel without end, over the defect's lowest form. The highest saddle over the guest's own element is the solution energy plus the barrier. The guest comes from hexagonal close-packed Mg. The host's formation energy takes its carbon from diamond. A relaxation volume is by how much the defect would swell the crystal at a fixed shape (which the bulk modulus also assumes), and directions are on the conventional cell's three axes.", "known_errors": "Interstitials' barriers in compounds haven't been checked against measurements. In tests, a final mesh 1.6 times as dense moved 9 barriers by 0.01 eV on average (0.4% of their size, and 0.03 eV at most), and 21 vacancies' formation energies by 0.03 eV on average (1.4% of their size, and 0.13 eV at most). Cells of twice the size moved 14 barriers by 0.09 eV on average (3.0% of their size, and 0.39 eV at most), and 12 vacancies' formation energies by 0.07 eV on average (2.3% of their size, and 0.29 eV at most). VASP in our DFT code's place moved 7 barriers by 0.01 eV on average (0.3% of their size, and 0.02 eV at most), and 4 vacancies' formation energies by 0.01 eV on average (0.3% of their size, and 0.02 eV at most). The search can miss a lower path or form. Of 53 routes that a test searched again, twice as hard and with other potentials, 4 ended with a saddle or a resting form over 0.1 eV lower, and 2 with one that much higher, by up to 23% of the barrier. ", "host": {"name": "WC", "structure": "WC type", "space_group": "P-6m2 (187)", "r²SCAN lattice constants, Å": [2.913, 2.913, 2.836], "r²SCAN bulk modulus, GPa": 404, "supercell": "128 sites, at least 11.34 Å from their images", "formation energy, eV per atom": {"r²SCAN": -0.23, "PBEsol": -0.25, "RPBE": -0.2, "optB86b-vdW": -0.25}, "r²SCAN mean Bader charges, e": {"W": 1.49, "C": -1.49}, "r²SCAN chemical potentials, in eV from the pure elements'": {"W-rich": {"W": 0.0, "C": -0.46}, "C-rich": {"W": -0.46, "C": 0.0}}}, "values": {"migration barrier, eV": {"r²SCAN": 3.2, "PBEsol": 2.57, "RPBE": 2.68, "optB86b-vdW": 2.79}, "solution energy, eV": {"r²SCAN": 8.83, "PBEsol": 9.0, "RPBE": 8.91, "optB86b-vdW": 8.75}, "highest saddle over the guest's own element, eV": {"r²SCAN": 12.04, "PBEsol": 11.57, "RPBE": 11.6, "optB86b-vdW": 11.54}, "directions": "That barrier is for travel within the (0 0 1) plane or any equivalent.", "migration barrier in all three dimensions (an upper bound), eV": {"r²SCAN": 4.69, "PBEsol": 4.63, "RPBE": 4.45, "optB86b-vdW": 4.56}, "agreement": "r²SCAN, PBEsol, RPBE and optB86b-vdW put the migration barrier from 2.57 to 3.20 eV, a spread of 20% of r²SCAN's value."}, "rates": {"about": "Each is log₁₀ of a rate in s⁻¹, as ν exp(−E/kT) with that functional's energy. ν is 8.7 THz, the frequency in a sine-shaped well of the limiting hop's r²SCAN height, length and mass. That leaves out the entropy and the number of equivalent hops, which can add two or more decades, and an error of 0.1 eV is 0.75 decades at 400 °C.", "one interstitial's passages over the highest saddle": {"100 °C": {"r²SCAN": -30.3, "PBEsol": -21.8, "RPBE": -23.3, "optB86b-vdW": -24.7}, "400 °C": {"r²SCAN": -11.0, "PBEsol": -6.3, "RPBE": -7.2, "optB86b-vdW": -7.9}, "800 °C": {"r²SCAN": -2.1, "PBEsol": 0.9, "RPBE": 0.3, "optB86b-vdW": -0.2}}}, "the lowest form, in r²SCAN": {"form": "The guest lies off the sites, 1.68 Å from the nearest.", "guest's nearest atoms' distances, Å": {"C": [1.87, 1.87, 1.87], "W": [2.33, 2.33, 2.33, 2.33, 2.33, 2.33]}, "guest's Bader charge, e": 1.53, "guest's Bader volume, Å³": 3.3, "guest's moment, μB": 0.0, "relaxation volume, Å³": 14.3, "atoms around the guest (x y z from it, Å)": "C -1.62 0.93 0.00; C 0.00 -1.87 0.00; C 1.62 0.93 0.00; W -1.55 -0.90 1.49; W 1.55 -0.90 1.49; W 0.00 1.79 1.49; W -1.55 -0.90 -1.49; W 0.00 1.79 -1.49; W 1.55 -0.90 -1.49; C -1.47 0.85 2.84; C 0.00 -1.70 2.84; C 1.47 0.85 2.84; C -1.47 0.85 -2.85; C 0.00 -1.70 -2.85; C 1.47 0.85 -2.85; C -2.94 -1.70 0.00; C 2.94 -1.70 0.00; C 0.00 3.39 0.00"}, "the highest saddle, in r²SCAN": {"on a hop in which": "the guest moves 2.91 Å", "guest's nearest atoms' distances, Å": {"C": [1.97], "W": [2.24, 2.24, 2.45, 2.45, 2.45, 2.45]}, "guest's Bader charge, e": 1.48, "guest's Bader volume, Å³": 4.0, "guest's moment, μB": 0.0, "relaxation volume, Å³": 14.7, "atoms around the guest (x y z from it, Å)": "C 1.70 -0.98 0.00; W -1.39 0.80 1.57; W -1.39 0.80 -1.57; W 1.79 0.75 -1.49; W 1.79 0.75 1.49; W 0.24 -1.92 -1.49; W 0.24 -1.92 1.49; C -1.25 2.38 0.00; C -2.68 -0.11 0.00; C 0.23 -0.13 -2.84; C 0.23 -0.13 2.84; C 1.70 2.36 0.00; C -1.19 -2.66 0.00; C 3.17 -0.16 0.00; C 1.72 -2.67 0.00"}, "path": {"about": "Energies here are r²SCAN's with the quicker settings, over form A, which is the lowest with the final ones. These hops can be repeated without end, and each round advances the guest by 2.91 Å along [1 1 0] on average.", "forms": {"A": {"energy, eV": 0.0, "form": "The guest lies off the sites, 1.68 Å from the nearest."}}, "hops": [{"from": "A", "to": "A", "in which": "the guest moves 2.91 Å", "top, eV": 3.22}]}, "run_times": ["r²SCAN relaxation of the perfect supercell, in our DFT code (128 atoms): 47 s on 16 vCPUs (AMD EPYC).", "r²SCAN single points at the full cutoff, on the fine mesh with a search for lower electronic states, and on the coarse mesh, in our DFT code, 4 runs (128 to 129 atoms): 577 to 2,243 s each on 16 vCPUs (AMD EPYC, Intel Xeon).", "single points in PBEsol, RPBE, optB86b-vdW, in our DFT code, 2 runs (128 to 129 atoms): 96 to 1,091 s each on 8 vCPUs (AMD EPYC, Intel Xeon).", "relaxations of a reference crystal or molecule in each functional, in our DFT code, 8 runs (1 to 8 atoms): 4 to 17 s each on 8 vCPUs (AMD EPYC).", "a search for forms and paths with the learned potential PET-OMat-S 1.0, which only proposes structures (129 atoms): 1,524 s on 8 vCPUs (AMD EPYC).", "a stretch of the search for the lowest path, which is many r²SCAN relaxations and elastic bands, in our DFT code (129 atoms): 1,566 s on 16 vCPUs (AMD EPYC)."]}